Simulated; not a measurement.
{"formula": "TiSeO3F2", "space_group": "P2_1/c", "property": "orbital make-up of the electronic states", "method": {"name": "r²SCAN+rVV10, with Löwdin's projections of the states", "program": "our DFT code", "known_error": "In our tests on 61 crystals, our DFT code and VASP agreed within 0.05 eV on a centre and 1 point on a share nine times in ten, but another choice of orbitals often changes a share by 10 to 60% of itself, and typically moves a centre by 0.1 eV, or by 0.3 for an early metal's d and 0.7 for a metal's p."}, "notes": ["Our DFT code projects the states on free atoms' orbitals, made orthogonal by Löwdin's method, and our own script averages over energy, so counts and shares are approximate.", "A shell's centre is the mean energy of the middle 80% of its filled states, over all its element's atoms, and its marks are the means around their 10% and 90% points. Its count includes its share of the bonds, so a formally empty shell has one too.", "What a shell has below the lowest energy that is counted, as in the 2s bands of N, O and F, is left out, so its count can be short.", "Energies are from the valence-band top, and states are counted down to −12 eV. A shell may have gaps between its marks, so its centre is a mean and needn't be a level. Weight in a distant band can pull a mark far out, and the centre too.", "The shares of the highest filled and the lowest empty state are means over any states that are degenerate with them. Those within 0.3 eV can differ, since a flatter band nearby can outweigh that state.", "The rest of the states lies in shells that aren't named, such as most elements' outer s, or in no orbital, as between the atoms. Most metals' empty p shells aren't projected on, so their neighbours' counts and shares take in part of that weight.", "These states are calculated without spin–orbit coupling, which would split Se 4p.", "The remaining notes are on the crystal's structure and ground state.", "In a wide-gap oxide of Ti, V, Nb, Ta, Mo or W, the gap in r²SCAN+rVV10 is typically 0 to 15% below the measured edge of absorption, by our tests."], "values": {"filled_shells": {"Ti 3d": {"electrons_per_atom": 1.9, "centre_eV": -3.56, "lower_mark_eV": -5.6, "upper_mark_eV": -1.3}, "Se 4p": {"electrons_per_atom": 2.0, "centre_eV": -4.63, "lower_mark_eV": -6.8, "upper_mark_eV": -1.2}, "O 2p": {"electrons_per_atom": 4.8, "centre_eV": -2.44, "lower_mark_eV": -6.0, "upper_mark_eV": -0.7}, "F 2p": {"electrons_per_atom": 5.5, "centre_eV": -3.18, "lower_mark_eV": -4.9, "upper_mark_eV": -1.7}}, "shares_within_0.3_eV_of_the_valence_band_top_percent": {"O 2p": 62, "Se 4p": 14, "F 2p": 5, "Ti 3d": 5, "the rest": 14}, "shares_within_0.3_eV_of_the_conduction_band_bottom_percent": {"Ti 3d": 85, "O 2p": 5, "F 2p": 4, "Se 4p": 3, "the rest": 3}, "shares_of_the_highest_filled_state_percent": {"O 2p": 58, "Se 4p": 14, "F 2p": 9, "Ti 3d": 6, "the rest": 14}, "shares_of_the_lowest_empty_state_percent": {"Ti 3d": 84, "Se 4p": 5, "F 2p": 4, "O 2p": 4, "the rest": 2}}, "structure": {"cell": {"a": 6.524, "b": 7.309, "c": 17.319, "beta": 112.12}, "sites": [["Ti", "4e", 0.1171, 0.1015, 0.372], ["Ti", "4e", 0.1216, 0.5792, 0.3723], ["Se", "4e", 0.3387, 0.1592, 0.642], ["Se", "4e", 0.4448, 0.6614, 0.6433], ["O", "4e", 0.052, 0.1589, 0.8732], ["O", "4e", 0.1656, 0.1622, 0.1292], ["O", "4e", 0.1828, 0.5209, 0.1466], ["O", "4e", 0.394, 0.52, 0.3547], ["O", "4e", 0.4074, 0.1585, 0.3678], ["O", "4e", 0.4772, 0.6793, 0.7511], ["F", "4e", 0.0168, 0.0972, 0.2494], ["F", "4e", 0.1953, 0.6586, 0.8603], ["F", "4e", 0.2175, 0.0629, 0.4828], ["F", "4e", 0.2649, 0.6093, 0.4833]], "relaxed_in": "r²SCAN+rVV10", "starting_structure": "a guess, made by putting other elements into another crystal's structure, and relaxing or resizing it with learned potentials"}, "ground_state": {"method": "r²SCAN+rVV10", "program": "our DFT code", "energy_above_hull_meV_per_atom": 0, "magnetic_order": "none"}, "run_times": {"this_property": ["Our DFT code, r²SCAN+rVV10 single point with density of states (56 atoms, 48 k-points, 288-point k-mesh for the density of states): 3.3 min on 16 vCPUs (AMD EPYC)."]}}